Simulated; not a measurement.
{"formula": "AuGeP", "space_group": "C2", "property": "band gap", "method": {"name": "HSE06, without phonons or spin–orbit coupling, but for the values that name the coupling", "program": "dft"}, "notes": ["HSE06's band edges were sought on its k-mesh, at points where the ground state's bands lie at or near their edges, and where its own levels pointed to a narrower gap. So a place that symmetry doesn't fix is usually taken from those bands, and is only rough.", "The change that spin–orbit coupling makes to the gap is from HSE06 made self-consistent with it.", "In our tests on 16 gaps under 4 eV, HSE06 with the coupling was 0.2 eV narrower than measured on average, and it can be 1 eV narrower in an ionic crystal.", "Coordinates of k are in the reciprocal axes of the conventional cell."], "caution": "The crystal's structure or ground state is in some doubt; see the notes after the results.", "structure": {"cell": {"a": 7.347, "b": 6.091, "c": 6.162, "beta": 119.51}, "sites": [["Au", "4c", 0.2456, 0, 0.2577], ["Ge", "4c", 0.1901, 0.381, 0.0845], ["P", "4c", 0.1723, 0.1295, 0.579]], "relaxed_in": "r²SCAN", "starting_structure": "a guess, made by putting other elements into another crystal's structure, and relaxing or resizing it with learned potentials"}, "values": {"band_gap_eV": 0.64, "gap_type": "indirect", "valence_top_at": "near k = (0.36, 0, −0.41)", "conduction_bottom_at": "near k = (0.54, 0, −0.68)", "least_direct_gap_eV": 1.15, "least_direct_gap_at": "near k = (0.41, 0, −0.42)", "band_gap_with_spin_orbit_eV": 0.59, "least_direct_gap_with_spin_orbit_eV": 1.04}, "ground_state": {"method": "r²SCAN", "program": "dft", "energy_above_hull_meV_per_atom": 35, "band_gap_eV": 0.44, "band_gap_with_spin_orbit_eV": 0.39, "magnetic_order": "none"}, "notes_on_the_results": {"notes": ["At their nearest, the two edges' k-points lie 0.28 Å⁻¹ apart.", "The remaining notes are on the crystal's structure and ground state.", "The crystal lies 35 meV per atom above another structure of this formula, one from our own calculations in space group Cc."], "on_the_method": {"known_error": "In our tests on 27 semiconductors to which it gave under 1 eV, HSE06 missed the measured gap by 0.2 eV on average."}}, "run_times": {"this_property": ["HSE06 single point with band energies, 2 runs (6 atoms): 9 s (32 k-points, bands at 3 k-points) and 28 s (147 k-points, bands at 10 k-points) on 16 vCPUs (AMD EPYC).", "HSE06+SOC single point with band energies (6 atoms, 32 k-points, bands at 3 k-points): 43 s on 16 vCPUs (AMD EPYC).", "Together these used 21 vCPU-minutes."]}}